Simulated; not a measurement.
{"property": "local vibrational modes of a defect", "host": "4H-SiC", "formula": "SiC", "defect": "B on a site of Si paired with Be on a site of Si", "symbol": "B_Si–Be_Si", "charge": "-1", "space_group_of_the_host": "P6_3mc", "series": ["Local modes of B on a site of Si paired with another defect, in 4H-SiC", "Local modes of B_Si–Be_Si in 4H-SiC, by charge", "Local modes of B_Si–Be_Si(-1) across hosts"], "method": "Every value is calculated by DFT, and not measured, in the plane-wave PAW program VASP 6.6.1, and is in the meta-GGA r²SCAN unless it's under another method's name. The cell has 96 sites, on the lattice of r²SCAN in our DFT code, with one mean-value k-point, a cutoff of 500 eV and the PAW files B_GW, Be, C_GW_new and Si. Its charge has a uniform background, and its forces no correction for that. Each run began with a rough one in PBEsol, from neutral atoms, whose mismatch in charge can set off a BRMIX warning there. The form and spin that it starts from were the lowest at this charge in HSE06, in a search of many sites, shapes and spins in our DFT code, on an earlier build, in which this charge is stable for some Fermi levels. That leaves out states whose carrier spreads into the host's bands. Such a search misses a lower form in about 4% of cases. r²SCAN relaxed that start, and moved each light atom (B#1 and Be#2) by ±0.02 Å along three axes. The other force constants began as the perfect supercell's in r²SCAN, with guessed springs for new bonds. Those that a local mode needs were then calculated, by further moves along it, until at least 95% of it lay along calculated moves. That analysis is by our own code. To compare methods, the screened hybrid HSE06 and the GGAs PBEsol and RPBE were each set to relax the defect in that cell, and to move it there along the highest of those modes, up to three (only the highest of a degenerate set), allowing for a small change in their shape. All keep that one lattice. Each method's own would change its values. There is no dispersion term, spin–orbit coupling, temperature or zero-point expansion of the lattice.", "lab_check": "For modes of heavier atoms, r²SCAN passed a check against 45 measured lines in semiconductors, with none in an oxide. It found no mode for one. Its harmonic values of the rest were 2.0% off on average and 9% at worst, and its changes between defects in one host were 8% off, with the right sign in 269 of the 270 that were over 3%. HSE06 was about 2% off, and PBEsol and RPBE 3 to 4% too low. Over both H and heavier atoms, 45 isotope shifts were 4.6% off. Most of the measured lines were read in abstracts, reviews and tables, and no mode in a gap of the host's bands was among them.", "known_error": "In 95 defects in oxides, nitrides and other crystals with wide gaps, a cell of about twice this size changed local modes by 0.5% on average and 2.6% at most, but for one that relaxed otherwise. A 2×2×2 k-mesh changed those of about 120 defects by 0.2% on average and 3% at most. Harder PAW files at 950 eV changed 115 defects' modes by 0.5% on average and 7% at most. Moving every atom changed three defects' by at most 0.2%. A mode near a band's edge can count as local in one cell and not in another, and one can be missed if it's weakly localised, above all in a gap, or if it lies mostly on a displaced neighbour. Under 1,000 cm⁻¹ HSE06's values, which come from its forces, are now and then rough. ", "definitions": "A local mode here lies outside the perfect crystal's phonon bands (over 1% above their top, or in a gap and 2.5% clear of them), and has at least 30% of its kinetic energy on the light atoms and their neighbours. The defect's other atoms may have modes of their own, which are given apart, and only where they were calculated and lie over 2% above the bands. The point group is that of the atoms within about 3 Å of the defect, to 0.05 Å. Modes that it makes degenerate are given as one, at their mean, since the cell's shape and its k-points can split them, and can lower the point group too. Wavenumbers are harmonic unless they're called anharmonic, and are for each element's commonest isotope. Whether a mode shows in infrared absorption or Raman scattering isn't calculated. A light atom's force constants and own wavenumbers are with every other atom held, along its three principal axes, and aren't lines of a spectrum. Its quartiles are those of the wavenumbers among which its kinetic energy along that axis is shared once all atoms move. Inside the host's bands these are rough, since they rest mostly on the perfect crystal's force constants, and are no sharp lines. A small v is a vacancy.", "structure_in_r²SCAN": {"shape": "One B lies on a 4-fold site of Si, with 4 C at 1.60 to 1.98 Å. One Be lies 0.37 Å from a 4-fold site of Si, with 3 C at 1.79 to 1.80 Å. Those two atoms are 3.30 Å apart.", "point_group": "C1", "atoms_Å": {"B#1": "0.000 0.000 0.000", "Be#2": "-3.294 0.084 0.064", "C#3": "-1.012 -1.014 -0.710", "C#4": "0.080 1.579 -0.643", "C#5": "0.075 -0.080 1.718", "C#6": "-3.005 1.683 -0.691", "C#7": "-4.538 -0.982 -0.685", "C#8": "-3.005 -0.087 1.833", "C#9": "1.560 -0.994 -0.697"}, "largest_force_left_eV/Å": 0.009}, "electrons_in_r²SCAN": {"net_spin_μB": 0, "least_gap_within_one_spin_at_the_k_point_eV": 0.79, "energies_of_other_net_spins_above_it_unrelaxed_eV": {"2 μB": 0.64}}, "top_of_the_host's_phonon_bands_in_r²SCAN": "956 cm⁻¹, from the force constants of a perfect cell of 160 sites. Those lack the long-range field of the longest longitudinal optical waves, which may lie higher, or in a gap. Without that field a gap among the optical bands can also close, and a mode in it then isn't listed.", "local_modes": [{"r²SCAN_wavenumber_cm⁻¹": 976, "degeneracy": 1, "lies": "2% above the host's phonon bands, but so near them that the longest longitudinal optical waves, which the cell lacks, may reach it", "motion": "It mainly stretches C#3–B#1.", "shares_of_its_kinetic_energy": {"B#1": 0.43, "C#3": 0.38, "C#5": 0.04, "C#4": 0.03}, "moves_for_a_longest_of_1": {"B#1": "0.52 0.71 0.47", "C#3": "-0.46 -0.64 -0.43", "C#4": "-0.10 -0.09 -0.21", "C#5": "-0.09 -0.26 0.00", "C#6": "-0.04 -0.01 -0.05", "C#7": "0.04 0.03 -0.02", "C#8": "-0.05 -0.05 -0.01", "C#9": "-0.01 -0.11 -0.07"}, "changes_of_bonds_with_those_moves": {"B#1–C#3": 1.88, "B#1–C#4": -0.52, "B#1–C#5": -0.45, "B#1–C#9": 0.18}, "direction_of_B#1's_move": "62° from the c axis", "isotopes_in_r²SCAN": [{"change": "¹⁰B in place of ¹¹B at B#1", "wavenumber_cm⁻¹": 998, "shift_cm⁻¹": 21.8}, {"change": "¹³C in place of ¹²C at C#3", "no_value": "It then mixes with other modes, or no longer counts as local."}], "by_method_cm⁻¹": {"r²SCAN": 976, "HSE06": 1020, "PBEsol": 958, "RPBE": 957}, "methods'_range_as_%_of_their_mean": 6.4}, {"r²SCAN_wavenumber_cm⁻¹": 713, "degeneracy": 1, "lies": "in the gap between the host's phonon bands, from 627 to 740 cm⁻¹", "motion": "It's mostly a motion of other atoms, with under a tenth of its kinetic energy on B#1 and Be#2.", "shares_of_its_kinetic_energy": {"C#4": 0.29, "C#5": 0.17, "C#9": 0.14, "C#3": 0.02, "B#1": 0.02}, "moves_for_a_longest_of_1": {"B#1": "-0.15 -0.25 -0.05", "Be#2": "0.09 -0.03 0.02", "C#3": "0.01 -0.22 -0.19", "C#4": "-0.52 0.85 -0.11", "C#5": "-0.34 -0.09 0.68", "C#6": "0.05 0.11 -0.01", "C#7": "-0.15 -0.01 -0.01", "C#8": "0.04 -0.06 0.09", "C#9": "0.36 0.48 0.37"}, "changes_of_bonds_with_those_moves": {"B#1–C#4": 1.01, "B#1–C#5": 0.72, "B#1–C#9": -0.12, "Be#2–C#6": 0.13, "Be#2–C#7": 0.17}, "isotopes_in_r²SCAN": [{"change": "¹⁰B in place of ¹¹B at B#1", "wavenumber_cm⁻¹": 714, "shift_cm⁻¹": 0.7}], "by_method_cm⁻¹": {"r²SCAN": 713, "HSE06": 719, "PBEsol": 704, "RPBE": 709}, "methods'_range_as_%_of_their_mean": 2.1}, {"r²SCAN_wavenumber_cm⁻¹": 708, "degeneracy": 1, "lies": "in the gap between the host's phonon bands, from 627 to 740 cm⁻¹", "motion": "It's mostly a motion of other atoms, with under a tenth of its kinetic energy on B#1 and Be#2.", "shares_of_its_kinetic_energy": {"C#7": 0.32, "C#6": 0.14, "C#8": 0.14, "Be#2": 0.03}, "moves_for_a_longest_of_1": {"B#1": "0.10 0.04 0.02", "Be#2": "0.35 0.06 0.04", "C#3": "0.02 0.03 0.09", "C#4": "-0.01 -0.12 -0.04", "C#5": "0.05 0.03 -0.10", "C#6": "-0.08 0.65 -0.12", "C#7": "-0.96 -0.23 -0.16", "C#8": "-0.04 0.07 0.66"}, "changes_of_bonds_with_those_moves": {"B#1–C#4": -0.13, "B#1–C#5": -0.12, "Be#2–C#6": 0.53, "Be#2–C#8": 0.55, "Be#2–C#7": 1.16}, "isotopes_in_r²SCAN": [{"change": "¹³C in place of ¹²C at C#7", "wavenumber_cm⁻¹": 698, "shift_cm⁻¹": -10.6}], "by_method_cm⁻¹": {"r²SCAN": 708, "HSE06": 714, "PBEsol": 694, "RPBE": 700}, "methods'_range_as_%_of_their_mean": 2.9}], "light_atoms_in_r²SCAN": [{"atom": "B#1", "neighbours_Å": {"C#3": 1.599, "C#4": 1.707, "C#5": 1.722, "C#9": 1.976}, "principal_axes": [{"axis": "0.56 0.70 0.44", "force_constant_eV/Å²": 24.5, "own_wavenumber_cm⁻¹": 778, "quartiles_cm⁻¹": [560, 810, 980]}, {"axis": "-0.03 0.55 -0.83", "force_constant_eV/Å²": 17.3, "own_wavenumber_cm⁻¹": 653, "quartiles_cm⁻¹": [560, 630, 730]}, {"axis": "0.83 -0.45 -0.33", "force_constant_eV/Å²": 7.46, "own_wavenumber_cm⁻¹": 429, "quartiles_cm⁻¹": [280, 390, 470]}]}, {"atom": "Be#2", "neighbours_Å": {"C#6": 1.792, "C#8": 1.801, "C#7": 1.801}, "principal_axes": [{"axis": "-0.34 -0.89 0.31", "force_constant_eV/Å²": 14.3, "own_wavenumber_cm⁻¹": 657, "quartiles_cm⁻¹": [500, 720, 750]}, {"axis": "0.42 0.15 0.90", "force_constant_eV/Å²": 13.6, "own_wavenumber_cm⁻¹": 640, "quartiles_cm⁻¹": [510, 610, 730]}, {"axis": "0.84 -0.44 -0.32", "force_constant_eV/Å²": 7.1, "own_wavenumber_cm⁻¹": 463, "quartiles_cm⁻¹": [400, 470, 500]}]}], "bonds_by_method_Å": {"B#1–C#3": {"r²SCAN": 1.599, "HSE06": 1.589, "PBEsol": 1.608, "RPBE": 1.61}, "mean from Be#2 to C#6, C#8 and C#7": {"r²SCAN": 1.798, "HSE06": 1.796, "PBEsol": 1.797, "RPBE": 1.794}}, "host_crystal": {"primitive_cell_Å": ["3.0779 0.0000 0.0000", "-1.5390 2.6655 0.0000", "0.0000 0.0000 10.0772"], "supercell_matrices": {"96 sites": [[4, 2, 0], [-2, 2, 0], [1, 2, 1]]}}, "run_times": ["r²SCAN relaxation, force constants and local modes, in VASP, in the small cell (96 atoms): 7,611 s on 16 vCPUs (AMD EPYC).", "HSE06 relaxation and displacements, in VASP, in the small cell (96 atoms): 1,596 s on 32 vCPUs (AMD EPYC).", "PBEsol relaxation and displacements, in VASP, in the small cell (96 atoms): 285 s on 16 vCPUs (Intel Xeon).", "RPBE relaxation and displacements, in VASP, in the small cell (96 atoms): 281 s on 16 vCPUs (Intel Xeon).", "r²SCAN single point at another spin, in VASP, in the small cell (96 atoms): 125 s on 16 vCPUs (AMD EPYC)."]}